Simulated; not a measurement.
{"formula": "Na8ZrP4", "space_group": "Fd-3m", "property": "band gap", "method": {"name": "HSE06, without phonons or spin–orbit coupling, but for the values that name the coupling", "program": "dft", "known_error": "In our tests on 150 semiconductors to which it gave 1 to 4 eV, HSE06 missed the measured gap by 0.3 eV on average, and was up to about 1 eV too narrow in ionic ones."}, "structure": {"origin_choice": 2, "cell": {"a": 13.604}, "sites": [["Na", "16c", 0, 0, 0], ["Na", "48f", 0.4058, 0.125, 0.125], ["Zr", "8a", 0.125, 0.125, 0.125], ["P", "32e", 0.2323, 0.2323, 0.2323]], "relaxed_in": "r²SCAN", "starting_structure": "a guess, made by putting other elements into another crystal's structure, and relaxing or resizing it with learned potentials"}, "values": {"band_gap_eV": 2.12, "gap_type": "direct", "valence_top_at": "Γ", "conduction_bottom_at": "Γ", "least_direct_gap_eV": 2.12, "band_gap_with_spin_orbit_eV": 2.11}, "ground_state": {"method": "r²SCAN", "program": "dft", "energy_above_hull_meV_per_atom": 0, "band_gap_eV": 1.97, "magnetic_order": "none"}, "notes_on_the_results": {"notes": ["The gap with spin–orbit coupling is HSE06's, less the 0.01 eV that the coupling takes from the gap in r²SCAN on this structure."]}, "run_times": {"this_property": ["HSE06 single point with band energies (26 atoms, 16 k-points, bands at 3 k-points): 54 s on 16 vCPUs (Intel Xeon).", "r²SCAN+SOC single point with band energies (26 atoms, 16 k-points, with a search for the band edges over many further k-points): 24 s on 16 vCPUs (Intel Xeon).", "Together these used 21 vCPU-minutes.", "Of these, the runs added for a study of the band edges with spin–orbit coupling (methods run: r²SCAN+SOC) used 6.4 vCPU-minutes.", "A calculation may also rest on runs that weren't added for it."]}}